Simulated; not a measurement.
{"material": "amorphous Si₅₇La₄₃ oxynitride with 12% N", "family": "silicate, aluminate and oxynitride glasses", "design": {"Al": 0, "Mg": 0, "Sr": 0, "La": 43, "Y": 0, "Sc": 0, "Ta": 0, "Ti": 0, "nitrogen": 12}, "nominal_atomic_percent": {"Si": 21.24, "La": 16.02, "O": 55.21, "N": 7.53}, "method": "One small cell of this glass, which a learned potential quenched from the melt. r²SCAN in the DFT code relaxed the atoms without spin, in a cell whose volume the potential had set, and HSE06 was run on the result. A gap lies between a cell's highest filled and lowest empty levels at Γ, so tail and defect states count. The formation energy is from the elements' crystals and O₂ and N₂ molecules, with no correction. The quench is many orders of magnitude faster than any real melt's, and the glass has no hydrogen or pores, so a deposited film may be denser or lighter. This composition may crystallise, unmix or lose nitrogen when it is really melted.", "check_against_measurements": "None of these values has been checked against measurements.", "atoms_in_the_cell": {"La": 14, "N": 6, "O": 46, "Si": 17}, "shows_crystalline_order": false, "formation_energy_ev_per_atom": -3.074, "r2scan_gap_ev": 3.99, "hse06_gap_ev": 5.068, "relaxation": {"converged": true, "steps": 11, "energy_change_ev": -0.176, "largest_force_left_ev_per_angstrom": 0.046}, "structure_from_the_learned_potential": {"cubic_cell_side_angstrom": 10.645, "positions_angstrom": {"La": [[1.646, 4.674, 7.211], [4.284, 1.195, 8.768], [0.268, 7.393, 4.468], [5.117, 0.594, 3.947], [10.558, 8.31, 8.543], [7.343, 8.365, 6.686], [3.955, 7.728, 7.706], [2.983, 8.686, 1.164], [5.231, 3.982, 1.663], [5.729, 4.608, 6.72], [10.032, 3.624, 4.516], [8.989, 10.449, 4.05], [10.127, 1.646, 7.773], [7.118, 6.391, 9.971]], "N": [[2.089, 0.219, 2.142], [4.788, 8.85, 3.013], [2.375, 0.446, 7.039], [6.75, 1.859, 7.746], [5.855, 8.441, 0.524], [7.101, 10.128, 2.513]], "O": [[9.953, 8.913, 2.676], [9.828, 10.144, 7.662], [3.05, 7.126, 4.134], [2.21, 2.554, 0.619], [8.718, 1.811, 5.69], [5.732, 2.723, 10.083], [8.572, 2.369, 9.772], [10.56, 6.374, 6.653], [1.065, 2.637, 6.102], [1.752, 5.111, 0.028], [7.171, 7.408, 2.797], [1.175, 10.079, 4.685], [6.207, 2.565, 5.149], [9.681, 4.053, 6.973], [9.209, 6.913, 1.157], [3.605, 2.789, 6.871], [7.852, 5.894, 6.315], [7.672, 8.711, 9.143], [9.208, 5.672, 3.5], [1.707, 8.404, 6.708], [3.439, 5.288, 8.6], [9.108, 6.298, 8.658], [0.951, 3.212, 9.035], [6.795, 0.266, 10.521], [0.15, 1.581, 3.584], [9.115, 8.581, 5.321], [2.714, 7.425, 9.774], [3.989, 4.638, 3.488], [7.122, 4.366, 8.7], [1.177, 7.349, 2.072], [5.861, 6.732, 8.04], [1.468, 5.067, 4.589], [4.346, 5.721, 0.422], [5.381, 7.624, 5.492], [10.365, 3.486, 0.781], [3.608, 5.499, 6.007], [0.245, 8.758, 0.106], [3.622, 9.437, 5.324], [8.491, 1.571, 1.572], [2.697, 0.141, 10.246], [7.326, 5.125, 1.552], [0.116, 1.046, 0.144], [6.789, 0.057, 5.594], [5.24, 9.659, 8.745], [5.852, 1.71, 2.005], [2.747, 1.493, 4.496]], "Si": [[10.461, 8.0, 1.444], [3.056, 5.482, 4.464], [8.232, 6.235, 2.337], [1.75, 0.939, 0.654], [2.5, 1.864, 6.133], [6.277, 8.659, 2.165], [7.036, 0.745, 1.426], [9.533, 2.109, 0.445], [1.151, 3.62, 10.58], [9.182, 5.588, 7.184], [1.513, 0.716, 3.614], [3.1, 5.85, 10.073], [2.144, 9.793, 6.022], [4.296, 8.165, 4.444], [7.123, 1.612, 6.128], [7.049, 2.801, 9.108], [6.411, 9.414, 9.904]]}}, "structure_relaxed_by_dft": {"cubic_cell_side_angstrom": 10.645, "positions_angstrom": {"La": [[1.642, 4.632, 7.276], [4.298, 1.213, 8.811], [0.323, 7.416, 4.437], [5.09, 0.575, 3.936], [10.599, 8.348, 8.514], [7.388, 8.33, 6.681], [3.972, 7.637, 7.706], [3.002, 8.684, 1.144], [5.271, 4.057, 1.726], [5.813, 4.591, 6.651], [10.075, 3.644, 4.543], [8.97, 10.433, 4.018], [10.052, 1.624, 7.775], [7.19, 6.402, 9.953]], "N": [[2.109, 0.221, 2.185], [4.803, 8.802, 3.003], [2.427, 0.4, 7.05], [6.771, 1.927, 7.692], [5.866, 8.407, 0.512], [7.034, 10.168, 2.501]], "O": [[9.951, 8.899, 2.649], [9.757, 10.129, 7.656], [3.068, 7.086, 4.15], [2.137, 2.602, 0.72], [8.713, 1.813, 5.627], [5.769, 2.782, 10.061], [8.577, 2.336, 9.747], [10.593, 6.314, 6.55], [1.058, 2.59, 6.161], [1.638, 5.136, 0.006], [7.242, 7.449, 2.783], [1.178, 10.089, 4.701], [6.187, 2.504, 5.097], [9.71, 4.046, 7.021], [9.238, 6.927, 1.099], [3.597, 2.777, 6.898], [7.884, 5.773, 6.161], [7.628, 8.726, 9.126], [9.283, 5.707, 3.468], [1.705, 8.382, 6.684], [3.441, 5.241, 8.688], [9.032, 6.469, 8.458], [0.944, 3.148, 9.077], [6.707, 0.281, 10.504], [0.159, 1.605, 3.586], [9.134, 8.583, 5.295], [2.686, 7.41, 9.773], [4.159, 4.634, 3.671], [7.224, 4.386, 8.668], [1.204, 7.366, 2.052], [5.908, 6.686, 8.014], [1.543, 4.993, 4.587], [4.202, 5.723, 0.573], [5.385, 7.595, 5.504], [10.281, 3.518, 0.773], [3.593, 5.545, 6.112], [0.289, 8.78, 0.083], [3.632, 9.416, 5.283], [8.382, 1.645, 1.562], [2.653, 0.21, 10.282], [7.354, 5.157, 1.573], [0.073, 1.055, 0.26], [6.814, 0.022, 5.598], [5.179, 9.639, 8.754], [5.74, 1.734, 1.968], [2.746, 1.512, 4.529]], "Si": [[10.492, 8.013, 1.409], [3.109, 5.461, 4.544], [8.292, 6.269, 2.322], [1.723, 0.974, 0.723], [2.505, 1.833, 6.175], [6.285, 8.652, 2.148], [6.943, 0.783, 1.404], [9.481, 2.123, 0.465], [1.087, 3.623, 10.608], [9.198, 5.589, 7.088], [1.518, 0.734, 3.646], [3.035, 5.84, 10.128], [2.172, 9.769, 6.016], [4.318, 8.131, 4.435], [7.127, 1.591, 6.083], [7.069, 2.833, 9.079], [6.37, 9.408, 9.893]]}}, "run_times": ["a learned potential's quench at 7 K/ps in LAMMPS, 4 melts to a run, 4 runs (400 atoms): 4,101 to 4,192 s each on 4 vCPUs (AMD EPYC).", "a learned potential's quench of 6 small cells in LAMMPS (78 atoms): 167 s on 4 vCPUs (AMD EPYC).", "r²SCAN relaxation, 6 runs (78 to 83 atoms): 25 to 54 s each on 16 vCPUs (AMD EPYC, Intel Xeon).", "r²SCAN single point, 6 runs (78 to 83 atoms): 7 to 11 s each on 16 vCPUs (AMD EPYC, Intel Xeon).", "HSE06 single point, 6 runs (78 to 83 atoms): 14 to 46 s each on 16 vCPUs (AMD EPYC, Intel Xeon)."]}